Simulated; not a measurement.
{"material": "Fm-3m NbC(100) on I4₁/amd ThSiO₄(110)", "family": "metals on semiconductors and insulators", "design": {"substrate": "ThSiO4", "film": "NbC", "fit": 1}, "method": "One abrupt interface between two stoichiometric slabs in vacuum, at 0 K, with the film strained to the substrate. Indices are on the axes of each space group's standard setting. Each crystal was relaxed beforehand in r²SCAN+rVV10 in VASP. The learned potential PET-MAD ranked its faces and endings, and with D3 chose the arrangement, and but for magnetic metals and some other magnets set the film's thinning and inner displacements and each slab's far face, which DFT holds as they are. r²SCAN+rVV10 in our DFT code (PAW, 480 eV, dipole correction) relaxed up to 6 Å on each side of the interface, and the same atoms of each slab alone, for up to three pairs of endings. The values are those of the pair with the highest work of separation less the cost of its two cuts, which is the potential's less what the bare slabs gain in DFT. Band edges are those of the unstrained bulk crystals in HSE06, plus any spin–orbit shift from r²SCAN in VASP, lined up by the atoms' potentials in each slab's middle, and followed to the interface along any field there.", "check_against_measurements": {"summary": "The barriers were compared with published measurements on 249 pairs, whatever face was measured and with a pair's two barriers related by its measured gap, and were 0.45 eV off for electrons and 0.53 for holes (root mean square), with the largest misses on wide gaps. Their differences between two substrates under one metal beat predicting none, though for electrons only narrowly without the gaps of over 5 eV, but those between two metals on one substrate didn't: they were 0.44 eV off against 0.38, though 70% of those measured at 0.2 eV or more had the right sign. The works were compared with those of 62 pairs, mostly from liquid drops on ceramics or glass and then raised by 28% (the median by which the solid metals' calculated surface energies exceed their liquids' measured surface tensions), and were 0.76 J/m² too high on average, most of all on nitrides, SiC and diamond, and their differences were worse than predicting none (1.04 against 0.54 J/m²). The dipole is unchecked. Where two metals' barriers were calculated to differ by 0.65 eV or more, the measured difference was typically a third of that, so a ranking of metals is the calculation's, and may not hold in real contacts. The 25 electron barriers that were calculated at 0.6 eV or less, with 1.5 eV or more for holes, were 0.5 eV too low on average. About a fifth of the library was added after this comparison: most of its magnets, ordered alloys and semimetals, every crystal of over 24 atoms, and those with Pr, Nd or a noble gas. Eleven electron barriers with those metals, seven of them Cr's, were then 0.77 eV off, or 0.43 without Cr on BN, which was 2.2 eV too low. Three more were stopped unfinished.", "properties": {"electron barrier": {"bar": "missed, with an error in a change of substrate of 0.63 eV, against a bar of 0.40 and 1.31 for predicting no change", "least_change_taken_as_resolved": "0.65 eV"}, "hole barrier": {"bar": "missed, with an error in a change of substrate of 0.80 eV, against a bar of 0.40 and 1.71 for predicting no change", "least_change_taken_as_resolved": "0.8 eV"}}, "failed": {"a barrier's change between two metals on one substrate": "an error of 0.44 eV, against a bar of 0.40 and 0.38 for predicting no change", "work of separation": "an error in a change of 1.04 J/m², against a bar of 0.45 and 0.54 for predicting no change"}}, "warnings": ["Nothing tests how far the two crystals would react in time, or whether this interface could be grown. Other faces, endings or oxygen contents can give very different values."], "caution": "Some of these results are doubtful; see the notes after them.", "substrate": {"formula": "ThSiO4", "space_group": "I4_1/amd", "lattice_lengths_A": [7.125, 7.125, 6.331], "face": "(110)", "cells_in_the_ending": 1, "outer_planes_before_relaxing": "O₂, ThSi at 0.9 Å, O₂ at 1.8 Å, O₂ at 2.5 Å", "on_the_relaxed_bare_face": "each element's outermost atom lies at a depth of 0.0 Å for O, 0.8 Å for Si and 1.0 Å for Th", "hse06_gap_eV": 6.8, "r2scan_rvv10_gap_without_spin_orbit_coupling_eV": 5.6, "spin_orbit_coupling_included": true, "bare_ionisation_energy_eV": 8.49, "bare_electron_affinity_eV": 1.68}, "film": {"formula": "NbC", "space_group": "Fm-3m", "lattice_lengths_A": [4.475, 4.475, 4.475], "face": "(100)", "cells_in_the_ending": 1, "outer_planes_before_relaxing": "NbC, NbC at 2.2 Å", "on_the_relaxed_bare_face": "each element's outermost atom lies at a depth of 0.0 Å for C and 0.2 Å for Nb", "note": "The lattice lengths are the unstrained crystal's, and the bare levels the strained film's.", "bare_work_function_eV": 3.68}, "fit": "10 cells of NbC(100) on 3 of ThSiO₄(110), with [01-1] along [001], in 95.7 Å² and 264 atoms; the film is strained by +0.0% and −4.5% in the plane and +0.8% along its normal", "values": {"electron_barrier_eV": 2.09, "hole_barrier_eV": 4.71, "work_of_separation_J_per_m2": 1.05, "shortest_distance_across_A": 2.24, "interface_dipole_eV": -0.09}, "standard_errors": {}, "definitions": {"electron_barrier_eV": "The substrate's conduction edge less the Fermi level.", "hole_barrier_eV": "The Fermi level less the substrate's valence edge.", "work_of_separation_J_per_m2": "The energy to part the interface into two relaxed slabs, with the film still strained.", "shortest_distance_across_A": "The shortest distance between an atom of the substrate and one of the film.", "interface_dipole_eV": "How far joining raises the film's levels against the substrate's, from where a common vacuum level puts them."}, "search": ["the learned potential PET-MAD, with D3's dispersion, relaxed 32 placings, and has a work of separation of 1.13 J/m² for this one", "ThSiO₄ ends, before relaxing and in one cell of its face, in O₂, ThSi at 0.9 Å, O₂ at 1.8 Å, O₂ at 2.5 Å", "NbC ends, before relaxing and in one cell of its face, in NbC, NbC at 2.2 Å"], "other_endings": [], "bonding": "shortest distance across 2.24 Å (Nb–O, the film's atom first); contacts within 1.17 times their covalent radii and 0.7 Å of both atoms' shortest: Nb–O 6.3 per nm² at 2.24–2.56 Å, C–Th 4.2 per nm² at 2.77–3.24 Å", "structure": {"cell_A": [[3.368, 5.36, 0.0], [-14.481, 5.36, 0.0], [0.0, 0.0, 46.08]], "symbols": "O O Th Si O O O O Th Si O O O O Th Si O O O O Th Si O O O O Th Si O O O O Th Si O O O O Th Si O O O O Th Si O O O O Th Si O O O O Th Si O O O O Th Si O O O O Th Si O O O O Th Si O O O O Th Si O O O O Th Si O O O O Th Si O O O O Th Si O O O O Th Si O O O O Th Si O O O O Th Si O O O O Th Si O O O O Th Si O O O O Th Si O O O O Th Si O O Nb C Nb C Nb C Nb C Nb C Nb C Nb C Nb C Nb C Nb C Nb C Nb C Nb C Nb C Nb C Nb C Nb C Nb C Nb C Nb C Nb C Nb C Nb C Nb C Nb C Nb C Nb C Nb C Nb C Nb C Nb C Nb C Nb C Nb C Nb C Nb C Nb C Nb C Nb C Nb C Nb C Nb C Nb C Nb C Nb C Nb C Nb C Nb C Nb C Nb C Nb C Nb C Nb C Nb C Nb C Nb C Nb C Nb C Nb C Nb C", "substrate_atoms": 144, "positions_from_the_learned_potential_A": [[-3.95, 6.63, 6.64], [-9.74, 9.45, 6.63], [-5.56, 5.36, 7.6], [-9.82, 8.04, 7.44], [-5.24, 7.75, 8.38], [-8.46, 8.34, 8.38], [-7.2, 5.74, 9.16], [-9.87, 4.98, 9.17], [-6.85, 8.04, 10.03], [-8.53, 5.36, 10.04], [-8.72, 6.71, 10.93], [-8.34, 4.01, 10.93], [-7.95, 9.36, 11.66], [-5.75, 6.72, 11.66], [-9.82, 8.04, 12.54], [-5.56, 5.36, 12.54], [-12.82, 4.95, 13.43], [-4.25, 5.77, 13.43], [-5.54, 8.45, 14.17], [-8.16, 7.63, 14.17], [-8.53, 5.36, 15.06], [-6.85, 8.04, 15.06], [-10.41, 4.04, 15.95], [-6.65, 6.68, 15.95], [-3.67, 6.68, 16.69], [-10.02, 9.4, 16.69], [-5.56, 5.36, 17.58], [-9.82, 8.04, 17.58], [-5.18, 7.63, 18.47], [-8.51, 8.45, 18.47], [-7.22, 5.77, 19.21], [-9.84, 4.95, 19.21], [-6.85, 8.04, 20.1], [-8.53, 5.36, 20.1], [-8.72, 6.72, 20.97], [-8.34, 4.01, 21.01], [-7.95, 9.35, 21.71], [-5.76, 6.72, 21.8], [-9.82, 8.02, 22.54], [-5.56, 5.36, 22.7], [-12.82, 4.97, 23.49], [-4.23, 5.78, 23.58], [-5.55, 8.45, 24.33], [-8.24, 7.64, 24.21], [-8.62, 5.39, 25.13], [-6.96, 8.1, 25.14], [-10.58, 4.2, 25.83], [-6.85, 6.7, 26.0], [-9.9, 6.63, 6.64], [-1.21, 4.09, 6.63], [-11.5, 5.36, 7.6], [-1.29, 2.68, 7.44], [-11.19, 7.75, 8.38], [0.07, 2.98, 8.38], [-13.15, 5.74, 9.16], [2.03, 4.98, 9.17], [-12.8, 8.04, 10.03], [0.0, 0.0, 10.04], [-0.19, 1.35, 10.93], [-10.92, 9.37, 10.93], [0.58, 4.0, 11.66], [-11.7, 6.72, 11.66], [-1.29, 2.68, 12.54], [-11.51, 5.36, 12.54], [-0.92, 4.95, 13.43], [-10.2, 5.77, 13.43], [-11.49, 8.45, 14.17], [0.37, 2.27, 14.17], [0.0, 0.0, 15.06], [-12.8, 8.04, 15.06], [1.48, 4.04, 15.95], [-12.6, 6.68, 15.95], [-9.62, 6.68, 16.69], [-1.49, 4.04, 16.69], [-11.51, 5.36, 17.58], [-1.29, 2.68, 17.58], [-11.13, 7.63, 18.47], [0.02, 3.09, 18.47], [-13.17, 5.77, 19.21], [2.06, 4.95, 19.21], [-12.8, 8.04, 20.1], [0.0, 0.0, 20.1], [-0.19, 1.35, 20.99], [-10.93, 9.37, 21.0], [0.59, 4.02, 21.69], [-11.71, 6.7, 21.7], [-1.29, 2.7, 22.54], [-11.5, 5.35, 22.59], [-0.95, 4.96, 23.45], [-10.17, 5.76, 23.45], [-11.47, 8.34, 24.16], [0.35, 2.39, 24.17], [-14.48, 5.36, 24.99], [1.68, 2.68, 25.08], [1.84, 4.02, 26.01], [-12.95, 6.71, 26.0], [-1.37, 1.27, 6.64], [-7.16, 4.09, 6.63], [0.39, 5.36, 7.6], [-7.24, 2.68, 7.44], [-2.66, 2.39, 8.38], [-5.88, 2.98, 8.38], [-1.25, 5.74, 9.16], [-3.92, 4.98, 9.17], [-4.26, 2.68, 10.03], [-2.58, 5.36, 10.04], [-2.77, 6.71, 10.93], [-2.39, 4.01, 10.93], [-5.37, 4.0, 11.66], [-3.17, 1.36, 11.66], [-7.24, 2.68, 12.54], [0.39, 5.36, 12.54], [-6.87, 4.95, 13.43], [1.7, 5.77, 13.43], [-2.96, 3.09, 14.17], [-5.58, 2.27, 14.17], [-2.58, 5.36, 15.06], [-4.27, 2.68, 15.06], [-4.46, 4.04, 15.95], [-0.7, 6.68, 15.95], [-1.09, 1.32, 16.69], [-7.44, 4.04, 16.69], [0.39, 5.36, 17.58], [-7.24, 2.68, 17.58], [-2.6, 2.27, 18.47], [-5.93, 3.09, 18.47], [-1.27, 5.77, 19.21], [-3.89, 4.95, 19.21], [-4.27, 2.68, 20.1], [-2.58, 5.36, 20.1], [-2.78, 6.71, 21.01], [-2.39, 4.0, 20.98], [-5.36, 4.0, 21.8], [-3.17, 1.36, 21.72], [-3.87, 8.04, 22.65], [0.38, 5.37, 22.59], [-6.89, 4.94, 23.57], [1.7, 5.75, 23.49], [-2.89, 3.09, 24.21], [-5.57, 2.28, 24.35], [-2.49, 5.34, 25.13], [-4.16, 2.62, 25.14], [-4.27, 4.02, 26.0], [-0.53, 6.53, 25.84], [-2.16, 5.1, 39.22], [-1.72, 2.95, 39.45], [-1.72, 2.95, 37.07], [-2.16, 5.1, 37.13], [-2.15, 5.1, 34.86], [-1.72, 2.95, 34.86], [-1.72, 2.95, 32.57], [-2.16, 5.09, 32.59], [-2.16, 5.1, 30.31], [-1.71, 2.95, 30.35], [-1.7, 2.95, 28.27], [-2.17, 5.1, 27.85], [-3.84, 2.42, 39.22], [-0.03, 5.63, 39.45], [-0.03, 5.63, 37.07], [-3.84, 2.42, 37.13], [-3.84, 2.42, 34.86], [-0.03, 5.63, 34.86], [-0.03, 5.63, 32.54], [-3.84, 2.41, 32.66], [-3.84, 2.42, 30.43], [-0.04, 5.64, 30.28], [-0.06, 5.7, 28.11], [-3.85, 2.43, 28.22], [-4.71, 6.7, 39.22], [-4.28, 4.56, 39.45], [-4.28, 4.56, 37.07], [-4.72, 6.7, 37.13], [-4.71, 6.7, 34.86], [-4.28, 4.56, 34.86], [-4.28, 4.56, 32.57], [-4.72, 6.7, 32.63], [-4.74, 6.67, 30.39], [-4.27, 4.56, 30.33], [-4.31, 4.52, 28.14], [-4.71, 6.72, 28.03], [-6.4, 4.02, 39.22], [-2.59, 7.24, 39.45], [-2.59, 7.24, 37.07], [-6.4, 4.02, 37.13], [-6.4, 4.02, 34.86], [-2.59, 7.24, 34.86], [-2.59, 7.24, 32.57], [-6.4, 4.03, 32.63], [-6.38, 4.06, 30.39], [-2.61, 7.24, 30.36], [-2.62, 7.26, 28.3], [-6.41, 4.01, 28.02], [-7.27, 8.31, 39.22], [-6.84, 6.17, 39.45], [-6.84, 6.17, 37.07], [-7.27, 8.31, 37.13], [-7.27, 8.31, 34.86], [-6.83, 6.17, 34.86], [-6.84, 6.17, 32.56], [-7.28, 8.31, 32.66], [-7.28, 8.31, 30.43], [-6.85, 6.17, 30.33], [-6.81, 6.21, 28.14], [-7.27, 8.3, 28.22], [-8.96, 5.63, 39.22], [-8.52, 3.49, 39.45], [-8.52, 3.49, 37.07], [-8.96, 5.63, 37.13], [-8.96, 5.63, 34.86], [-8.52, 3.49, 34.86], [-8.53, 3.49, 32.58], [-8.96, 5.63, 32.59], [-8.96, 5.64, 30.31], [-8.51, 3.49, 30.37], [-8.5, 3.47, 28.3], [-8.95, 5.63, 27.85], [-9.83, 9.92, 39.22], [-9.4, 7.78, 39.45], [-9.4, 7.78, 37.07], [-9.83, 9.92, 37.13], [-9.83, 9.92, 34.86], [-9.39, 7.78, 34.86], [-9.4, 7.78, 32.57], [-9.84, 9.92, 32.6], [-9.84, 9.95, 30.32], [-9.41, 7.78, 30.34], [-9.41, 7.78, 28.27], [-9.83, 9.88, 27.9], [-11.52, 7.24, 39.22], [-11.08, 5.1, 39.45], [-11.08, 5.1, 37.07], [-11.52, 7.24, 37.13], [-11.52, 7.24, 34.86], [-11.08, 5.1, 34.86], [-11.09, 5.1, 32.54], [-11.52, 7.24, 32.64], [-11.54, 7.23, 30.39], [-11.08, 5.09, 30.28], [-11.07, 5.04, 28.12], [-11.48, 7.25, 28.11], [-1.28, 0.81, 39.22], [2.53, 4.02, 39.45], [2.52, 4.02, 37.07], [-1.28, 0.81, 37.13], [-1.28, 0.81, 34.86], [2.53, 4.02, 34.86], [2.52, 4.03, 32.55], [-1.28, 0.8, 32.6], [-1.28, 0.79, 30.32], [-11.95, 9.38, 30.32], [2.47, 4.02, 28.16], [-1.28, 0.85, 27.91], [0.4, 3.49, 39.22], [0.84, 1.34, 39.45], [0.84, 1.34, 37.07], [0.4, 3.49, 37.13], [0.41, 3.49, 34.86], [0.84, 1.34, 34.86], [0.84, 1.35, 32.55], [0.4, 3.49, 32.64], [0.42, 3.5, 30.38], [0.83, 1.35, 30.33], [-13.59, 6.72, 28.17], [0.37, 3.49, 28.11]], "relaxed_positions_A": [[-3.95, 6.63, 6.64], [-9.74, 9.45, 6.63], [-5.56, 5.36, 7.6], [-9.82, 8.04, 7.44], [-5.24, 7.75, 8.38], [-8.46, 8.34, 8.38], [-7.2, 5.74, 9.16], [-9.87, 4.98, 9.17], [-6.85, 8.04, 10.03], [-8.53, 5.36, 10.04], [-8.72, 6.71, 10.93], [-8.34, 4.01, 10.93], [-7.95, 9.36, 11.66], [-5.75, 6.72, 11.66], [-9.82, 8.04, 12.54], [-5.56, 5.36, 12.54], [-12.82, 4.95, 13.43], [-4.25, 5.77, 13.43], [-5.54, 8.45, 14.17], [-8.16, 7.63, 14.17], [-8.53, 5.36, 15.06], [-6.85, 8.04, 15.06], [-10.41, 4.04, 15.95], [-6.65, 6.68, 15.95], [-3.67, 6.68, 16.69], [-10.02, 9.4, 16.69], [-5.56, 5.36, 17.58], [-9.82, 8.04, 17.58], [-5.18, 7.63, 18.47], [-8.51, 8.45, 18.47], [-7.22, 5.77, 19.21], [-9.84, 4.95, 19.21], [-6.85, 8.04, 20.1], [-8.53, 5.36, 20.1], [-8.73, 6.72, 20.97], [-8.33, 4.0, 21.0], [-7.94, 9.36, 21.73], [-5.77, 6.72, 21.78], [-9.82, 8.02, 22.58], [-5.56, 5.36, 22.68], [-12.83, 4.97, 23.5], [-4.23, 5.78, 23.56], [-5.52, 8.42, 24.34], [-8.23, 7.62, 24.23], [-8.6, 5.37, 25.17], [-6.93, 8.08, 25.15], [-10.52, 4.16, 25.85], [-6.82, 6.68, 26.01], [-9.9, 6.63, 6.64], [-1.21, 4.09, 6.63], [-11.5, 5.36, 7.6], [-1.29, 2.68, 7.44], [-11.19, 7.75, 8.38], [0.07, 2.98, 8.38], [-13.15, 5.74, 9.16], [2.03, 4.98, 9.17], [-12.8, 8.04, 10.03], [0.0, 0.0, 10.04], [-0.19, 1.35, 10.93], [-10.92, 9.37, 10.93], [0.58, 4.0, 11.66], [-11.7, 6.72, 11.66], [-1.29, 2.68, 12.54], [-11.51, 5.36, 12.54], [-0.92, 4.95, 13.43], [-10.2, 5.77, 13.43], [-11.49, 8.45, 14.17], [0.37, 2.27, 14.17], [0.0, 0.0, 15.06], [-12.8, 8.04, 15.06], [1.48, 4.04, 15.95], [-12.6, 6.68, 15.95], [-9.62, 6.68, 16.69], [-1.49, 4.04, 16.69], [-11.51, 5.36, 17.58], [-1.29, 2.68, 17.58], [-11.13, 7.63, 18.47], [0.02, 3.09, 18.47], [-13.17, 5.77, 19.21], [2.06, 4.95, 19.21], [-12.8, 8.04, 20.1], [0.0, 0.0, 20.1], [-0.2, 1.36, 20.98], [-10.92, 9.36, 20.98], [0.6, 4.02, 21.71], [-11.71, 6.7, 21.71], [-1.29, 2.7, 22.58], [-11.51, 5.36, 22.61], [-0.94, 4.96, 23.47], [-10.18, 5.76, 23.47], [-11.46, 8.34, 24.21], [0.34, 2.39, 24.21], [-14.48, 5.36, 25.1], [1.68, 2.68, 25.11], [1.79, 4.02, 26.03], [-12.9, 6.7, 26.03], [-1.37, 1.27, 6.64], [-7.16, 4.09, 6.63], [0.39, 5.36, 7.6], [-7.24, 2.68, 7.44], [-2.66, 2.39, 8.38], [-5.88, 2.98, 8.38], [-1.25, 5.74, 9.16], [-3.92, 4.98, 9.17], [-4.26, 2.68, 10.03], [-2.58, 5.36, 10.04], [-2.77, 6.71, 10.93], [-2.39, 4.01, 10.93], [-5.37, 4.0, 11.66], [-3.17, 1.36, 11.66], [-7.24, 2.68, 12.54], [0.39, 5.36, 12.54], [-6.87, 4.95, 13.43], [1.7, 5.77, 13.43], [-2.96, 3.09, 14.17], [-5.58, 2.27, 14.17], [-2.58, 5.36, 15.06], [-4.27, 2.68, 15.06], [-4.46, 4.04, 15.95], [-0.7, 6.68, 15.95], [-1.09, 1.32, 16.69], [-7.44, 4.04, 16.69], [0.39, 5.36, 17.58], [-7.24, 2.68, 17.58], [-2.6, 2.27, 18.47], [-5.93, 3.09, 18.47], [-1.27, 5.77, 19.21], [-3.89, 4.95, 19.21], [-4.27, 2.68, 20.1], [-2.58, 5.36, 20.1], [-2.78, 6.72, 21.0], [-2.38, 4.0, 20.97], [-5.35, 4.0, 21.79], [-3.17, 1.36, 21.73], [-3.87, 8.04, 22.66], [0.39, 5.37, 22.61], [-6.88, 4.94, 23.56], [1.72, 5.75, 23.5], [-2.89, 3.1, 24.23], [-5.59, 2.3, 24.34], [-2.51, 5.35, 25.17], [-4.19, 2.65, 25.15], [-4.29, 4.04, 26.01], [-0.59, 6.56, 25.85], [-2.16, 5.1, 39.27], [-1.72, 2.95, 39.5], [-1.72, 2.95, 37.12], [-2.16, 5.09, 37.18], [-2.16, 5.09, 34.91], [-1.72, 2.95, 34.91], [-1.73, 2.95, 32.61], [-2.15, 5.1, 32.67], [-2.18, 5.08, 30.42], [-1.71, 2.95, 30.36], [-1.69, 2.95, 28.28], [-2.16, 5.09, 27.91], [-3.84, 2.42, 39.27], [-0.04, 5.63, 39.5], [-0.04, 5.63, 37.12], [-3.84, 2.41, 37.18], [-3.84, 2.41, 34.91], [-0.04, 5.63, 34.91], [-0.03, 5.63, 32.62], [-3.84, 2.41, 32.7], [-3.83, 2.43, 30.46], [-0.04, 5.64, 30.35], [-0.06, 5.69, 28.2], [-3.84, 2.42, 28.27], [-4.72, 6.7, 39.27], [-4.28, 4.56, 39.5], [-4.28, 4.56, 37.12], [-4.72, 6.7, 37.18], [-4.72, 6.7, 34.91], [-4.28, 4.56, 34.91], [-4.27, 4.56, 32.63], [-4.72, 6.71, 32.68], [-4.73, 6.65, 30.45], [-4.28, 4.55, 30.39], [-4.31, 4.51, 28.2], [-4.72, 6.72, 28.08], [-6.4, 4.02, 39.27], [-2.6, 7.24, 39.5], [-2.6, 7.24, 37.12], [-6.4, 4.02, 37.18], [-6.4, 4.02, 34.91], [-2.6, 7.24, 34.91], [-2.59, 7.24, 32.61], [-6.4, 4.02, 32.68], [-6.38, 4.07, 30.45], [-2.61, 7.24, 30.39], [-2.62, 7.24, 28.34], [-6.4, 4.0, 28.08], [-7.28, 8.31, 39.27], [-6.84, 6.17, 39.5], [-6.84, 6.17, 37.12], [-7.28, 8.31, 37.18], [-7.28, 8.31, 34.91], [-6.84, 6.17, 34.91], [-6.84, 6.17, 32.63], [-7.28, 8.31, 32.7], [-7.29, 8.29, 30.46], [-6.84, 6.18, 30.39], [-6.81, 6.21, 28.2], [-7.27, 8.3, 28.27], [-8.96, 5.63, 39.27], [-8.52, 3.49, 39.5], [-8.53, 3.49, 37.12], [-8.96, 5.63, 37.18], [-8.96, 5.63, 34.91], [-8.52, 3.49, 34.91], [-8.53, 3.49, 32.61], [-8.96, 5.63, 32.67], [-8.94, 5.64, 30.42], [-8.51, 3.48, 30.39], [-8.5, 3.48, 28.34], [-8.96, 5.63, 27.91], [-9.84, 9.92, 39.27], [-9.4, 7.77, 39.5], [-9.4, 7.78, 37.12], [-9.84, 9.92, 37.18], [-9.84, 9.92, 34.91], [-9.4, 7.78, 34.91], [-9.39, 7.77, 32.62], [-9.83, 9.92, 32.67], [-9.86, 9.93, 30.41], [-9.41, 7.78, 30.36], [-9.42, 7.78, 28.28], [-9.83, 9.88, 27.94], [-11.52, 7.24, 39.27], [-11.08, 5.09, 39.5], [-11.08, 5.1, 37.12], [-11.52, 7.24, 37.18], [-11.52, 7.24, 34.91], [-11.08, 5.09, 34.91], [-11.08, 5.09, 32.62], [-11.52, 7.24, 32.69], [-11.52, 7.24, 30.42], [-11.08, 5.09, 30.35], [-11.06, 5.03, 28.2], [-11.51, 7.24, 28.21], [-1.28, 0.81, 39.27], [2.52, 4.02, 39.5], [2.52, 4.02, 37.12], [-1.28, 0.81, 37.18], [-1.28, 0.81, 34.91], [2.52, 4.02, 34.91], [2.52, 4.02, 32.6], [-1.28, 0.81, 32.67], [-1.26, 0.79, 30.41], [-11.97, 9.38, 30.39], [2.47, 4.03, 28.24], [-1.29, 0.84, 27.94], [0.4, 3.49, 39.27], [0.84, 1.34, 39.5], [0.84, 1.34, 37.12], [0.4, 3.49, 37.18], [0.4, 3.49, 34.91], [0.84, 1.34, 34.91], [0.84, 1.34, 32.6], [0.4, 3.49, 32.69], [0.4, 3.49, 30.42], [0.85, 1.35, 30.39], [-13.59, 6.69, 28.24], [0.39, 3.48, 28.21]], "largest_force_eV_per_A": 0.067}, "notes_on_the_results": {"known_limit": "Against measurements of liquid metals on crystals with a gap, this method's works of separation did worse than predicting no change. They are those of ideal, clean faces, and can be many times the measured ones, above all on diamond, SiC and nitrides. Our DFT code often warns that a k-mesh, which is shifted off Γ, lacks the crystal's symmetry. For 107 bulk crystals with that warning, the HSE06 gaps were within 0.1 eV of VASP's. Its effect on the slabs is untested. "}, "run_times": ["structure search with the learned potential PET-MAD and D3 (264 atoms): 584 s on 16 vCPUs (AMD EPYC).", "r²SCAN+rVV10 potentials and edges of a bulk crystal in our DFT code (12 atoms): 6 s on 16 vCPUs (AMD EPYC).", "HSE06 band edges of a bulk crystal in our DFT code (12 atoms): 11 s on 16 vCPUs (AMD EPYC).", "r²SCAN+rVV10 relaxation of a slab in our DFT code, 3 runs (120 to 264 atoms): 213 to 1,672 s each on 16 vCPUs (AMD EPYC, Intel Xeon).", "r²SCAN+rVV10 single point of a slab in our DFT code (264 atoms): 226 s on 60 vCPUs (Intel Xeon).", "r²SCAN+rVV10 single point of a slab in our DFT code, 2 runs (120 to 144 atoms): 130 to 164 s each on 16 vCPUs (AMD EPYC, Intel Xeon)."]}